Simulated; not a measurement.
{"subject": "Diffusion of C along the coincidence interface of Rh(111) with Ta-terminated WC-type TaN(0001)", "series": ["Solutes and the host's own atoms diffusing along the coincidence interface of Rh(111) with Ta-terminated WC-type TaN(0001), in which the moving element changes", "Diffusion of C along interfaces of Rh (fcc), in which the liner or cap changes"], "method": "Plane-wave PAW r²SCAN, at a cutoff of 510 eV, with no spin–orbit coupling, zero-point energy, tunnelling or entropy. The periodic cell has 187 sites and one defect, 10.7 Å from its images. Its size is fixed, as are the atoms at its second interface, 13.3 Å away through the Rh and 10.9 Å on the other side. The perfect crystal's cell has 108 sites, and meshes that are about as dense. A learned potential proposed the defect's forms and the hops between them, some of several atoms at once, from 4.5 Å into the Rh, where heights are negative, to 1.0 Å beyond the interface. The guest wasn't tried on the sites of the TaN or inside that, where it may lie lower. An optimiser of ours then relaxed on r²SCAN's forces the forms that might be lowest, and the forms and saddles of the lowest routes, aiming at 0.03 eV/Å, on 4 k-points and with a Gaussian smearing of 0.25 eV. Those runs had no spin. Hops in which atoms pass from site to site in a ring round the cell were left out. Each relaxed hop was traced from end to end, in steps that move no atom by more than about 1 Å, so a short one may have no points but its ends and its top. No frequencies were calculated. Each energy is a single point on 25 k-points, with a search for lower electronic states, extrapolated from a smearing of 0.15 eV. There the program solves a few k-points and interpolates to the rest, and the search's trials take a coarser mesh. The other methods are such single points on r²SCAN's deciding structures, on 25 k-points, scaled to their own volume of Rh: PBEsol (480 eV, lengths × 0.9943) and RPBE (480 eV, lengths × 1.0142). Lengths, charges and moments are r²SCAN's. A route is a chain of hops that carries C on without end, at least partly along the named direction, and its migration barrier is its highest point over that defect's lowest form. Each activation energy counts from the lowest state in its own cell, so where the interface binds the mover it can have a higher one than the crystal and still carry more. An activation energy adds the cost of forming that defect from the lowest state of C in the same cell, with the host's atoms taken from or given to the perfect crystal. C was made to travel only as an interstitial.", "known_errors": "In random cases without a gap, a second search, twice as hard and on another potential, changed the easiest direction's value by 0.03 eV on average (2% of the mean value), and by over 0.1 eV in 4 of 32, and the other direction's by 0.02 eV on average (1% of the mean value), and by over 0.1 eV in 3 of 32. In tests, mostly of metals' grain boundaries, a new search in a cell of about twice the area changed the easiest direction's value by 0.15 eV on average (8% of the mean value), and by over 0.1 eV in 7 of 12, and the other direction's by 0.13 eV on average (6% of the mean value), and by over 0.1 eV in 3 of 11. One ordered boundary or interface at 0 K isn't a real one, which is more disordered and has many routes.", "lab_check": "This sort missed its lab check, of activation energies along wires' interfaces. Differences between liners or caps were off by 0.39 eV, or 128% of their measured size. Real liners and caps are often amorphous, and ours are crystals.", "clean_interface": {"method": "r²SCAN", "surface_cells_of_wire_and_partner": [16, 13], "angle_between_their_shortest_lattice_vectors_deg": 13.9, "wire_strain_percent": 0, "partner_principal_strains_percent": [1.5, 1.5], "wire_thickness_A": 13.3, "partner_thickness_A": 10.9, "wire_atoms_in_a_full_layer": 16, "wire_atoms_added_at_the_interface": 0, "wires_outer_layers": [{"atoms": 16, "spacing_from_the_partners_first_layer_A": 2.23}], "pairs_across_the_interface": {"Rh-N": {"shortest_A": 3.6}, "Rh-Ta": {"shortest_A": 2.46, "within_3.74_A": {"pairs_per_nm2": 54.0, "mean_A": 2.97}}}, "work_of_separation_J_m2": 5.8, "work_of_parting_one_layer_within_the_wire_J_m2": 3.48, "found_by": "learned potentials' searches over translations and the number of the wire's atoms, with the lowest forms relaxed in r²SCAN. The orientation and termination were chosen, and the interface was kept sharp."}, "doubts": ["Some of these results are doubtful; see the notes after them."], "in_the_perfect_crystal": [{"defect": "C on a site", "searched": {"PET-MAD": {"starts": 5, "forms": 1}, "r²SCAN": {"forms": 1}}, "forms": [{"form": "A", "C": {"neighbours_A": {"Rh": [1.96, 1.96, 1.96, 1.96, 2.0]}, "next_atom_beyond_those_A": 3.29, "Voronoi_volume_A3": 10.8, "from_the_nearest_Rh_site_A": 1.86, "Bader_charge_e": -0.52}, "over_the_lowest_form_eV": {"r²SCAN": 0.0}}], "lowest_form_over_the_lowest_state_of_C_here_eV": {"r²SCAN": 1.31, "PBEsol": 1.56, "RPBE": 1.27}}, {"defect": "C as an interstitial", "searched": {"PET-MAD": {"starts": 23, "forms": 2, "paths": 8}, "r²SCAN": {"forms": 2, "paths": 1}}, "forms": [{"form": "A", "C": {"neighbours_A": {"Rh": [2.0, 2.0, 2.0, 2.0, 2.0, 2.0]}, "next_atom_beyond_those_A": 3.34, "Voronoi_volume_A3": 8.0, "Bader_charge_e": -0.59}, "over_the_lowest_form_eV": {"r²SCAN": 0.0}}, {"form": "B", "C": {"neighbours_A": {"Rh": [1.86, 1.86, 1.86, 1.86]}, "next_atom_beyond_those_A": 3.18, "Voronoi_volume_A3": 9.7, "Bader_charge_e": -0.39}, "over_the_lowest_form_eV": {"r²SCAN": 1.24}}], "lowest_form_over_the_lowest_state_of_C_here_eV": {"r²SCAN": 0.0, "PBEsol": 0.0, "RPBE": 0.0}, "main_hops": [{"hop": 1, "between_forms": ["A", "B"], "atoms_that_move_A": [["C", 1.64]], "C_at_the_top": {"neighbours_A": {"Rh": [1.82, 1.82, 1.82]}, "next_atom_beyond_those_A": 2.25, "Voronoi_volume_A3": 9.2, "Bader_charge_e": -0.42}, "top_over_its_two_ends_eV": {"r²SCAN": [1.61, 0.37]}, "top_over_the_lowest_form_eV": {"r²SCAN": 1.61}}], "lowest_route_in_any_direction": {"hops_in_a_repeat": 2, "repeat_A": 2.69, "highest_hop": 1, "migration_barrier_eV": {"r²SCAN": 1.61, "PBEsol": 1.82, "RPBE": 1.54}}}], "at_the_interface": [{"defect": "C on a site", "searched": {"PET-MAD": {"starts": 28, "forms": 11}, "r²SCAN": {"forms": 4}}, "forms": [{"form": "A", "C": {"height_A": -2.29, "neighbours_A": {"Rh": [1.97, 1.97, 1.98, 1.99, 2.0]}, "next_atom_beyond_those_A": 2.84, "Voronoi_volume_A3": 10.2, "from_the_nearest_Rh_site_A": 1.86, "Bader_charge_e": -0.55}, "host_atoms_well_off_their_sites": 1, "over_the_lowest_form_eV": {"r²SCAN": 0.0}}, {"form": "B", "C": {"height_A": -0.31, "neighbours_A": {"Rh": [2.05, 2.12, 2.2], "Ta": [2.19, 2.25, 2.27]}, "next_atom_beyond_those_A": 2.91, "Voronoi_volume_A3": 11.8, "from_the_nearest_Rh_site_A": 1.12, "Bader_charge_e": -1.13}, "over_the_lowest_form_eV": {"r²SCAN": 0.07}}], "lowest_form_over_the_lowest_state_of_C_here_eV": {"r²SCAN": 1.88, "PBEsol": 2.04, "RPBE": 1.77}}, {"defect": "C as an interstitial", "searched": {"PET-MAD": {"starts": 133, "forms": 50, "paths": 687}, "r²SCAN": {"forms": 14, "paths": 8, "further_tops_looked_at": 30}}, "forms": [{"form": "A", "C": {"height_A": -0.07, "neighbours_A": {"Rh": [2.01, 2.01, 2.01], "Ta": [2.2, 2.2, 2.2]}, "next_atom_beyond_those_A": 3.16, "Voronoi_volume_A3": 10.0, "Bader_charge_e": -1.23}, "over_the_lowest_form_eV": {"r²SCAN": 0.0}}, {"form": "B", "C": {"height_A": -2.28, "neighbours_A": {"Rh": [1.95, 1.98, 1.98, 2.02, 2.08, 2.09]}, "next_atom_beyond_those_A": 3.27, "Voronoi_volume_A3": 8.2, "Bader_charge_e": -0.61}, "over_the_lowest_form_eV": {"r²SCAN": 0.49}}, {"form": "C", "C": {"height_A": -2.32, "neighbours_A": {"Rh": [1.94, 2.01, 2.01, 2.01, 2.02, 2.04]}, "next_atom_beyond_those_A": 3.24, "Voronoi_volume_A3": 8.1, "Bader_charge_e": -0.61}, "over_the_lowest_form_eV": {"r²SCAN": 0.6}}, {"form": "D", "C": {"height_A": -2.29, "neighbours_A": {"Rh": [1.94, 1.98, 1.99, 2.03, 2.07, 2.08]}, "next_atom_beyond_those_A": 3.31, "Voronoi_volume_A3": 8.2, "Bader_charge_e": -0.61}, "over_the_lowest_form_eV": {"r²SCAN": 0.69}}, {"form": "E", "C": {"height_A": -2.37, "neighbours_A": {"Rh": [1.98, 1.98, 1.98, 2.01, 2.01, 2.01]}, "next_atom_beyond_those_A": 3.29, "Voronoi_volume_A3": 8.0, "Bader_charge_e": -0.61}, "over_the_lowest_form_eV": {"r²SCAN": 0.7}}, {"form": "F", "C": {"height_A": -1.85, "neighbours_A": {"Rh": [1.83, 1.87, 1.9, 1.97]}, "next_atom_beyond_those_A": 2.83, "Voronoi_volume_A3": 9.7, "Bader_charge_e": -0.44}, "over_the_lowest_form_eV": {"r²SCAN": 1.71}}, {"form": "G", "C": {"height_A": -2.73, "neighbours_A": {"Rh": [1.83, 1.86, 1.88, 1.91]}, "next_atom_beyond_those_A": 2.91, "Voronoi_volume_A3": 9.7, "Bader_charge_e": -0.43}, "over_the_lowest_form_eV": {"r²SCAN": 1.78}}], "lowest_form_over_the_lowest_state_of_C_here_eV": {"r²SCAN": 0.0, "PBEsol": 0.0, "RPBE": 0.0}, "main_hops": [{"hop": 1, "between_forms": ["G", "B"], "atoms_that_move_A": [["C", 1.66]], "C_at_the_top": {"height_A": -2.56, "neighbours_A": {"Rh": [1.81, 1.85, 1.87, 2.14]}, "next_atom_beyond_those_A": 2.72, "Voronoi_volume_A3": 9.5, "Bader_charge_e": -0.44}, "top_over_its_two_ends_eV": {"r²SCAN": [0.23, 1.53]}, "top_over_the_lowest_form_eV": {"r²SCAN": 2.01}}, {"hop": 2, "between_forms": ["F", "C"], "atoms_that_move_A": [["C", 1.65]], "C_at_the_top": {"height_A": -1.94, "neighbours_A": {"Rh": [1.83, 1.84, 1.9]}, "next_atom_beyond_those_A": 2.26, "Voronoi_volume_A3": 9.3, "Bader_charge_e": -0.49}, "top_over_its_two_ends_eV": {"r²SCAN": [0.35, 1.46]}, "top_over_the_lowest_form_eV": {"r²SCAN": 2.05}}, {"hop": 3, "between_forms": ["D", "F"], "atoms_that_move_A": [["C", 1.97]], "C_at_the_top": {"height_A": -2.04, "neighbours_A": {"Rh": [1.81, 1.84, 1.92, 2.14, 2.32]}, "next_atom_beyond_those_A": 2.77, "Voronoi_volume_A3": 9.0, "Bader_charge_e": -0.5}, "top_over_its_two_ends_eV": {"r²SCAN": [1.39, 0.37]}, "top_over_the_lowest_form_eV": {"r²SCAN": 2.08}}, {"hop": 4, "between_forms": ["E", "C"], "atoms_that_move_A": [["C", 2.73]], "C_at_the_top": {"height_A": -2.02, "neighbours_A": {"Rh": [1.82, 1.84, 1.91]}, "next_atom_beyond_those_A": 2.22, "Voronoi_volume_A3": 9.1, "Bader_charge_e": -0.49}, "top_over_its_two_ends_eV": {"r²SCAN": [1.42, 1.52]}, "top_over_the_lowest_form_eV": {"r²SCAN": 2.12}}], "lowest_route_along_[-101]": {"hops_in_a_repeat": 8, "repeat_A": {"[-101]": 10.75, "[1-21]": 0.0}, "highest_hop": 4, "migration_barrier_eV": {"r²SCAN": 2.12, "PBEsol": 2.21, "RPBE": 1.93}}, "lowest_route_along_[1-21]": {"hops_in_a_repeat": 8, "repeat_A": {"[-101]": 5.37, "[1-21]": 9.31}, "highest_hop": 4, "migration_barrier_eV": {"r²SCAN": 2.12, "PBEsol": 2.21, "RPBE": 1.93}}}], "result": {"in the perfect crystal": {"carried_in_r²SCAN_by": "C as an interstitial", "activation_energy_eV": {"r²SCAN": 1.61, "PBEsol": 1.82, "RPBE": 1.54}}, "along [-101]": {"carried_in_r²SCAN_by": "C as an interstitial", "activation_energy_eV": {"r²SCAN": 2.12, "PBEsol": 2.21, "RPBE": 1.93}}, "along [1-21]": {"carried_in_r²SCAN_by": "C as an interstitial", "activation_energy_eV": {"r²SCAN": 2.12, "PBEsol": 2.21, "RPBE": 1.93}}, "segregation_energy_eV_negative_if_bound": {"r²SCAN": -0.78, "PBEsol": -0.71, "RPBE": -0.68}, "easiest_top_over_the_lowest_state_in_the_perfect_crystal_eV": {"r²SCAN": 1.34, "PBEsol": 1.5, "RPBE": 1.25}, "easiest_direction_less_the_perfect_crystal_eV": {"r²SCAN": 0.5, "PBEsol": 0.39, "RPBE": 0.39}, "agreement": "The methods agree on the sign. In r²SCAN, PBEsol and RPBE the activation energy is higher along the interface. They span 0.11 eV, or 22% of the largest.", "with_the_segregation_energy_counted": {"about": "That difference plus the segregation energy is the change in the activation energy of the flux of C, while it's dilute and in equilibrium with the perfect crystal. A strongly bound one soon fills its sites, and then gains less.", "easiest_direction_less_the_perfect_crystal_eV": {"r²SCAN": -0.27, "PBEsol": -0.32, "RPBE": -0.29}, "agreement": "The methods agree on the sign. In r²SCAN, PBEsol and RPBE that flux has a lower activation energy along the interface. They span 0.05 eV, or 16% of the largest."}, "log10_rates": {"about": "The common logarithm of (kT/h) exp(−E/kT), per second, with that activation energy as E. The prefactor is assumed, and entropies and correlation are left out, so it may be off by a few powers of ten.", "at_100_C": {"easiest direction": {"r²SCAN": -15.7, "PBEsol": -17.0, "RPBE": -13.2, "spread": 3.8}, "perfect crystal": {"r²SCAN": -8.9, "PBEsol": -11.7, "RPBE": -7.9, "spread": 3.8}}, "at_400_C": {"easiest direction": {"r²SCAN": -2.7, "PBEsol": -3.4, "RPBE": -1.3, "spread": 2.1}, "perfect crystal": {"r²SCAN": 1.1, "PBEsol": -0.5, "RPBE": 1.6, "spread": 2.1}}}}, "structures": {"of": "C as an interstitial, at the interface, relaxed in r²SCAN", "cell_A": [[10.7495, 0.0, 0.0], [-5.3747, 9.3093, 0.0], [-5.3747, 3.1031, 24.1894]], "interface_at_z_A": 12.09, "symbols": "Rh Rh Rh Rh Rh Rh Rh Rh Rh Rh Rh Rh Rh Rh Rh Rh N N N N N N N N N N N N N Ta Ta Ta Ta Ta Ta Ta Ta Ta Ta Ta Ta Ta Rh Rh Rh Rh Rh Rh Rh Rh Rh Rh Rh Rh Rh Rh Rh Rh Rh Rh Rh Rh Rh Rh Rh Rh Rh Rh Rh Rh Rh Rh Rh Rh Rh Rh Rh Rh Rh Rh Rh Rh Rh Rh Rh Rh Rh Rh Rh Rh Rh Rh Rh Rh Rh Rh Rh Rh Rh Rh Rh Rh Rh Rh Rh Rh Rh Rh Rh Rh Rh Rh Rh Rh Rh Rh Rh Rh Rh Rh Rh Rh Ta Ta Ta Ta Ta Ta Ta Ta Ta Ta Ta Ta Ta N N N N N N N N N N N N N Ta Ta Ta Ta Ta Ta Ta Ta Ta Ta Ta Ta Ta N N N N N N N N N N N N N Ta Ta Ta Ta Ta Ta Ta Ta Ta Ta Ta Ta Ta C", "lowest_form_A": [[0.38, 0.38, 0.05], [-6.38, 5.85, 24.04], [-7.96, 8.1, 24.03], [-3.88, 7.31, 0.05], [3.0, 0.16, 0.05], [-3.61, 5.72, 24.09], [-5.05, 8.05, 24.04], [-6.5, 10.25, 24.09], [0.36, 3.27, 24.04], [-1.03, 5.54, 24.03], [-2.44, 8.08, 24.04], [-3.77, 10.33, 24.04], [3.1, 3.51, 24.03], [1.62, 5.72, 23.97], [0.14, 8.04, 24.04], [-1.14, 10.49, 24.09], [-4.19, 4.28, 20.4], [-6.25, 6.43, 20.37], [3.67, 3.55, 20.37], [2.47, 8.57, 20.37], [1.62, 5.72, 20.35], [0.8, 2.88, 20.37], [0.4, 10.71, 20.4], [-0.43, 7.85, 20.37], [-1.28, 5.03, 20.37], [-7.46, 11.48, 20.4], [-2.5, 10.01, 20.39], [-3.35, 7.15, 20.39], [-5.4, 9.31, 20.39], [-2.53, 3.9, 21.87], [-4.65, 5.93, 21.86], [5.28, 3.03, 21.87], [-6.62, 8.07, 21.86], [3.23, 5.2, 21.83], [-2.97, 11.68, 21.86], [-8.63, 10.22, 21.87], [1.27, 7.37, 21.83], [0.37, 4.59, 21.83], [-5.81, 11.04, 21.86], [-0.8, 9.49, 21.86], [-1.66, 6.72, 21.86], [-3.75, 8.82, 21.84], [-3.75, 8.82, 2.24], [0.29, 1.9, 2.17], [-1.1, 4.19, 2.13], [-2.46, 6.49, 2.16], [-1.02, 8.79, 2.17], [3.0, 1.8, 2.16], [1.64, 4.17, 2.11], [0.28, 6.48, 2.11], [1.67, 8.84, 2.12], [5.68, 1.82, 2.13], [4.31, 4.12, 2.12], [2.96, 6.5, 2.11], [4.33, 8.87, 2.16], [8.35, 1.88, 2.13], [6.96, 4.15, 2.13], [5.6, 6.47, 2.17], [-2.4, 8.04, 4.37], [1.63, 1.07, 4.37], [0.28, 3.41, 4.32], [-1.06, 5.73, 4.32], [0.3, 8.03, 4.32], [4.32, 1.05, 4.34], [2.96, 3.39, 4.32], [1.62, 5.72, 4.31], [2.97, 8.04, 4.32], [7.01, 1.06, 4.31], [5.64, 3.38, 4.31], [4.29, 5.71, 4.32], [-5.11, 8.04, 4.37], [-1.06, 1.08, 4.34], [-2.41, 3.41, 4.31], [-3.77, 5.72, 4.34], [-1.04, 7.28, 6.53], [-2.41, 9.61, 6.53], [1.61, 2.63, 6.53], [0.3, 4.96, 6.52], [1.63, 7.25, 6.52], [0.28, 9.6, 6.5], [4.29, 2.63, 6.5], [2.95, 4.95, 6.52], [4.3, 7.25, 6.53], [2.96, 9.57, 6.5], [7.0, 2.62, 6.46], [5.66, 4.94, 6.5], [-3.74, 7.27, 6.53], [-5.1, 9.59, 6.53], [-1.06, 2.62, 6.5], [-2.38, 4.95, 6.5], [0.27, 6.49, 8.76], [-1.09, 8.86, 8.73], [2.93, 1.86, 8.71], [1.63, 4.16, 8.76], [2.96, 6.5, 8.76], [1.58, 8.8, 8.68], [5.61, 1.87, 8.62], [4.31, 4.21, 8.68], [-5.05, 6.5, 8.73], [4.31, 8.78, 8.71], [8.34, 1.79, 8.62], [-3.7, 4.19, 8.62], [-2.37, 6.52, 8.7], [-3.75, 8.82, 8.71], [0.26, 1.8, 8.73], [-1.03, 4.14, 8.68], [1.62, 5.72, 11.12], [0.17, 8.02, 11.02], [-1.12, 10.49, 10.97], [3.07, 3.52, 11.05], [4.34, 5.82, 11.02], [2.8, 8.07, 11.05], [1.53, 10.35, 10.77], [5.68, 3.48, 10.77], [-3.63, 5.71, 10.97], [-5.06, 8.02, 11.0], [-6.51, 10.27, 10.97], [-2.34, 3.32, 10.77], [-1.01, 5.56, 11.05], [-2.4, 8.09, 11.0], [-3.79, 10.36, 11.01], [0.36, 3.32, 11.02], [-2.47, 3.94, 13.22], [-4.63, 5.95, 13.21], [5.21, 3.06, 13.22], [-6.6, 8.06, 13.21], [3.23, 5.21, 13.25], [2.39, 2.36, 13.22], [2.13, 10.15, 13.22], [1.26, 7.36, 13.25], [0.38, 4.58, 13.25], [-0.43, 1.72, 13.21], [-0.82, 9.49, 13.21], [-1.66, 6.74, 13.21], [-3.75, 8.82, 13.21], [-4.18, 4.29, 14.67], [4.5, 6.43, 14.71], [3.66, 3.56, 14.72], [2.47, 8.56, 14.72], [1.62, 5.72, 14.73], [0.8, 2.87, 14.71], [0.39, 10.72, 14.67], [-0.43, 7.86, 14.71], [-1.26, 5.03, 14.72], [-2.09, 2.15, 14.67], [-2.51, 10.01, 14.67], [-3.35, 7.15, 14.67], [-5.4, 9.31, 14.67], [-2.52, 3.81, 16.1], [-4.58, 5.95, 16.1], [5.34, 3.08, 16.1], [-6.64, 8.11, 16.1], [3.28, 5.24, 16.11], [2.45, 2.37, 16.1], [2.04, 10.26, 16.1], [1.22, 7.39, 16.11], [0.38, 4.53, 16.11], [-5.82, 10.98, 16.1], [-0.85, 9.53, 16.1], [-1.69, 6.68, 16.1], [-3.75, 8.82, 16.09], [-4.17, 4.28, 17.53], [-6.23, 6.43, 17.54], [3.69, 3.56, 17.54], [2.46, 8.59, 17.54], [1.62, 5.72, 17.54], [0.8, 2.85, 17.54], [0.39, 10.73, 17.54], [-0.44, 7.87, 17.54], [-1.28, 5.0, 17.54], [-7.47, 11.45, 17.53], [-2.51, 10.01, 17.54], [-3.34, 7.15, 17.54], [-5.4, 9.3, 17.54], [-2.52, 3.81, 18.98], [-4.59, 5.95, 18.98], [5.34, 3.08, 18.98], [-6.64, 8.11, 18.97], [3.28, 5.24, 18.97], [-2.92, 11.68, 18.97], [-8.7, 10.26, 18.98], [1.22, 7.39, 18.97], [0.38, 4.53, 18.97], [-5.82, 10.98, 18.97], [-0.85, 9.53, 18.98], [-1.69, 6.68, 18.97], [-3.75, 8.82, 18.97], [1.62, 11.92, 12.02]], "top_of_the_easiest_route_A": [[0.38, 0.38, 0.05], [-6.38, 5.85, 24.04], [-7.96, 8.1, 24.03], [-3.88, 7.31, 0.05], [3.0, 0.16, 0.05], [-3.61, 5.72, 24.09], [-5.05, 8.05, 24.04], [-6.5, 10.25, 24.09], [0.36, 3.27, 24.04], [-1.03, 5.54, 24.03], [-2.44, 8.08, 24.04], [-3.77, 10.33, 24.04], [3.1, 3.51, 24.03], [1.62, 5.72, 23.97], [0.14, 8.04, 24.04], [-1.14, 10.49, 24.09], [-4.19, 4.28, 20.4], [-6.25, 6.43, 20.37], [3.67, 3.55, 20.37], [2.47, 8.57, 20.37], [1.62, 5.72, 20.35], [0.8, 2.88, 20.37], [0.4, 10.71, 20.4], [-0.43, 7.85, 20.37], [-1.28, 5.03, 20.37], [-7.46, 11.48, 20.4], [-2.5, 10.01, 20.39], [-3.35, 7.15, 20.39], [-5.4, 9.31, 20.39], [-2.53, 3.9, 21.87], [-4.65, 5.93, 21.86], [5.28, 3.03, 21.87], [-6.62, 8.07, 21.86], [3.23, 5.2, 21.83], [-2.97, 11.68, 21.86], [-8.63, 10.22, 21.87], [1.27, 7.37, 21.83], [0.37, 4.59, 21.83], [-5.81, 11.04, 21.86], [-0.8, 9.49, 21.86], [-1.66, 6.72, 21.86], [-3.75, 8.82, 21.84], [-3.74, 8.81, 2.24], [0.3, 1.89, 2.16], [-1.09, 4.19, 2.12], [-2.46, 6.48, 2.16], [-1.01, 8.77, 2.17], [3.01, 1.78, 2.16], [1.65, 4.16, 2.11], [0.28, 6.48, 2.12], [1.67, 8.83, 2.12], [5.69, 1.8, 2.12], [4.32, 4.11, 2.12], [2.97, 6.49, 2.11], [4.34, 8.86, 2.16], [8.36, 1.87, 2.12], [6.97, 4.14, 2.12], [5.61, 6.46, 2.17], [-2.39, 8.02, 4.37], [1.64, 1.06, 4.36], [0.32, 3.41, 4.29], [-1.05, 5.72, 4.32], [0.31, 8.02, 4.33], [4.34, 1.03, 4.34], [2.98, 3.37, 4.33], [1.64, 5.71, 4.32], [2.98, 8.01, 4.31], [7.02, 1.04, 4.3], [5.65, 3.36, 4.31], [4.3, 5.69, 4.32], [-5.09, 8.02, 4.36], [-1.04, 1.06, 4.32], [-2.4, 3.4, 4.3], [-3.76, 5.7, 4.33], [-1.03, 7.26, 6.54], [-2.39, 9.59, 6.54], [1.63, 2.61, 6.52], [0.31, 4.93, 6.52], [1.64, 7.24, 6.54], [0.3, 9.58, 6.53], [4.33, 2.6, 6.52], [2.98, 4.92, 6.53], [4.32, 7.22, 6.52], [2.98, 9.53, 6.44], [7.02, 2.6, 6.44], [5.67, 4.91, 6.5], [-3.73, 7.25, 6.52], [-5.09, 9.57, 6.52], [-1.01, 2.64, 6.41], [-2.37, 4.93, 6.5], [0.28, 6.46, 8.76], [-1.08, 8.83, 8.76], [2.94, 1.83, 8.69], [1.64, 4.14, 8.75], [2.98, 6.46, 8.75], [1.62, 8.76, 8.72], [5.66, 1.82, 8.72], [4.33, 4.16, 8.7], [-5.04, 6.45, 8.72], [4.34, 8.72, 8.69], [8.45, 1.76, 8.46], [-3.71, 4.16, 8.64], [-2.38, 6.48, 8.71], [-3.75, 8.8, 8.71], [0.29, 1.79, 8.68], [-1.01, 4.13, 8.67], [1.56, 5.64, 11.12], [0.01, 7.79, 11.06], [-1.33, 10.47, 11.01], [3.02, 3.49, 11.01], [4.34, 5.72, 10.98], [2.78, 7.9, 10.99], [1.11, 10.03, 11.17], [5.7, 3.42, 10.83], [-3.64, 5.63, 10.97], [-5.14, 7.96, 11.02], [-6.68, 10.16, 10.99], [-2.39, 3.24, 10.86], [-1.06, 5.48, 11.03], [-2.51, 8.05, 11.0], [-3.94, 10.29, 11.01], [0.32, 3.26, 11.02], [-2.54, 3.91, 13.24], [-4.66, 5.94, 13.21], [5.27, 3.03, 13.21], [-6.63, 8.1, 13.2], [3.22, 5.2, 13.24], [2.39, 2.37, 13.2], [2.13, 10.3, 13.31], [1.27, 7.39, 13.24], [0.35, 4.59, 13.25], [-0.45, 1.74, 13.2], [-0.85, 9.49, 13.24], [-1.67, 6.72, 13.21], [-3.77, 8.82, 13.21], [-4.2, 4.29, 14.68], [4.49, 6.44, 14.69], [3.66, 3.56, 14.7], [2.46, 8.6, 14.71], [1.61, 5.73, 14.72], [0.79, 2.88, 14.7], [0.39, 10.72, 14.7], [-0.44, 7.86, 14.71], [-1.28, 5.04, 14.71], [-2.08, 2.19, 14.72], [-2.52, 10.01, 14.68], [-3.36, 7.16, 14.67], [-5.41, 9.32, 14.67], [-2.52, 3.83, 16.11], [-4.6, 5.96, 16.1], [5.33, 3.1, 16.1], [-6.65, 8.12, 16.1], [3.27, 5.24, 16.1], [2.44, 2.38, 16.1], [2.04, 10.27, 16.13], [1.21, 7.4, 16.11], [0.37, 4.54, 16.11], [-5.82, 10.99, 16.1], [-0.86, 9.54, 16.11], [-1.7, 6.68, 16.1], [-3.76, 8.83, 16.09], [-4.18, 4.29, 17.54], [-6.24, 6.44, 17.53], [3.69, 3.57, 17.54], [2.45, 8.59, 17.54], [1.62, 5.72, 17.54], [0.79, 2.86, 17.54], [0.38, 10.74, 17.55], [-0.45, 7.87, 17.54], [-1.28, 5.01, 17.54], [-7.47, 11.46, 17.55], [-2.52, 10.02, 17.54], [-3.35, 7.16, 17.53], [-5.41, 9.31, 17.53], [-2.52, 3.82, 18.98], [-4.59, 5.96, 18.97], [5.34, 3.09, 18.98], [-6.64, 8.11, 18.97], [3.27, 5.24, 18.96], [-2.92, 11.68, 18.97], [-8.71, 10.26, 18.99], [1.21, 7.39, 18.97], [0.38, 4.53, 18.97], [-5.82, 10.98, 18.98], [-0.85, 9.53, 18.98], [-1.69, 6.68, 18.97], [-3.75, 8.82, 18.97], [2.23, 10.99, 10.07]]}, "notes_on_the_results": {"doubts": ["For C on a site, at the interface: the host can rebuild around it into a structure that is 0.73 eV lower in r²SCAN, at the relaxations' settings. That was set aside, so its forms here are only metastable."]}, "run_times": ["search for forms and paths on the learned potential PET-MAD, 21 runs (108 to 188 atoms): 3 to 5,555 s each on 8 vCPUs (AMD EPYC, Intel Xeon).", "search for forms and paths on the learned potential PET-MAD (188 atoms): 9,551 s on 16 vCPUs (Intel Xeon).", "r²SCAN relaxations of forms, paths and saddles in the DFT code, 51 runs (187 to 188 atoms): 169 to 2,264 s each on 16 vCPUs (AMD EPYC, Intel Xeon).", "r²SCAN single point, with a search for lower electronic states, in the DFT code, 14 runs (108 to 188 atoms): 38 to 136 s each on one H100.", "PBEsol stresses of the perfect crystal, for its lattice, in the DFT code (1 atoms): 6 s on 16 vCPUs (AMD EPYC).", "PBEsol single point, with a search for lower electronic states, in the DFT code, 6 runs (109 to 188 atoms): 23 to 50 s each on one H100.", "RPBE stresses of the perfect crystal, for its lattice, in the DFT code (1 atoms): 5 s on 16 vCPUs (AMD EPYC).", "RPBE single point, with a search for lower electronic states, in the DFT code, 6 runs (109 to 188 atoms): 25 to 55 s each on one H100.", "r²SCAN single point, with a search for lower electronic states, in the DFT code (187 atoms): 94 s on one H200.", "PBEsol single point, with a search for lower electronic states, in the DFT code, 2 runs (108 to 187 atoms): 21 to 45 s each on one H200.", "RPBE single point, with a search for lower electronic states, in the DFT code, 2 runs (108 to 187 atoms): 22 to 50 s each on one H200.", "r²SCAN relaxations of forms, paths and saddles in the DFT code, 4 runs (108 to 109 atoms): 389 to 944 s each on 8 vCPUs (Intel Xeon).", "r²SCAN single point, with a search for lower electronic states, in the DFT code, 4 runs (108 to 109 atoms): 309 to 710 s each on 16 vCPUs (Intel Xeon).", "PBEsol single point, with a search for lower electronic states, in the DFT code (108 atoms): 155 s on 16 vCPUs (AMD EPYC 9R45).", "RPBE single point, with a search for lower electronic states, in the DFT code (108 atoms): 311 s on 16 vCPUs (AMD EPYC)."]}